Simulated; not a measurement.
{"material": "R-3m Bi(0001) on F-43m AlAs(110)", "family": "metals on semiconductors and insulators", "design": {"substrate": "AlAs", "film": "Bi", "fit": 1}, "method": "One abrupt interface between two stoichiometric slabs in vacuum, at 0 K, with the film strained to the substrate. Indices are on the axes of each space group's standard setting. Each crystal was relaxed beforehand in r²SCAN+rVV10 in VASP. The learned potential PET-MAD ranked its faces and endings, and with D3 chose the arrangement, and but for magnetic metals and some other magnets set the film's thinning and inner displacements and each slab's far face, which DFT holds as they are. r²SCAN+rVV10 in our DFT code (PAW, 480 eV, dipole correction) relaxed up to 6 Å on each side of the interface, and the same atoms of each slab alone, for up to three pairs of endings. The values are those of the pair with the highest work of separation less the cost of its two cuts, which is the potential's less what the bare slabs gain in DFT. Band edges are those of the unstrained bulk crystals in HSE06, plus any spin–orbit shift from r²SCAN in VASP, lined up by the atoms' potentials in each slab's middle, and followed to the interface along any field there.", "check_against_measurements": {"summary": "The barriers were compared with published measurements on 249 pairs, whatever face was measured and with a pair's two barriers related by its measured gap, and were 0.45 eV off for electrons and 0.53 for holes (root mean square), with the largest misses on wide gaps. Their differences between two substrates under one metal beat predicting none, though for electrons only narrowly without the gaps of over 5 eV, but those between two metals on one substrate didn't: they were 0.44 eV off against 0.38, though 70% of those measured at 0.2 eV or more had the right sign. The works were compared with those of 62 pairs, mostly from liquid drops on ceramics or glass and then raised by 28% (the median by which the solid metals' calculated surface energies exceed their liquids' measured surface tensions), and were 0.76 J/m² too high on average, most of all on nitrides, SiC and diamond, and their differences were worse than predicting none (1.04 against 0.54 J/m²). The dipole is unchecked. Where two metals' barriers were calculated to differ by 0.65 eV or more, the measured difference was typically a third of that, so a ranking of metals is the calculation's, and may not hold in real contacts. The 25 electron barriers that were calculated at 0.6 eV or less, with 1.5 eV or more for holes, were 0.5 eV too low on average. About a fifth of the library was added after this comparison: most of its magnets, ordered alloys and semimetals, every crystal of over 24 atoms, and those with Pr, Nd or a noble gas. Eleven electron barriers with those metals, seven of them Cr's, were then 0.77 eV off, or 0.43 without Cr on BN, which was 2.2 eV too low. Three more were stopped unfinished.", "properties": {"electron barrier": {"bar": "missed, with an error in a change of substrate of 0.63 eV, against a bar of 0.40 and 1.31 for predicting no change", "least_change_taken_as_resolved": "0.65 eV"}, "hole barrier": {"bar": "missed, with an error in a change of substrate of 0.80 eV, against a bar of 0.40 and 1.71 for predicting no change", "least_change_taken_as_resolved": "0.8 eV"}}, "failed": {"a barrier's change between two metals on one substrate": "an error of 0.44 eV, against a bar of 0.40 and 0.38 for predicting no change", "work of separation": "an error in a change of 1.04 J/m², against a bar of 0.45 and 0.54 for predicting no change"}}, "known_limit": "Against measurements of liquid metals on crystals with a gap, this method's works of separation did worse than predicting no change. They are those of ideal, clean faces, and can be many times the measured ones, above all on diamond, SiC and nitrides. Our DFT code often warns that a k-mesh, which is shifted off Γ, lacks the crystal's symmetry. For 107 bulk crystals with that warning, the HSE06 gaps were within 0.1 eV of VASP's. Its effect on the slabs is untested.", "warnings": ["Nothing tests how far the two crystals would react in time, or whether this interface could be grown. Other faces, endings or oxygen contents can give very different values."], "caution": "Some of these results are doubtful; see the notes after them.", "substrate": {"formula": "AlAs", "space_group": "F-43m", "lattice_lengths_A": [5.667, 5.667, 5.667], "face": "(110)", "cells_in_the_ending": 1, "outer_planes_before_relaxing": "AlAs, AlAs at 2.0 Å", "on_the_relaxed_bare_face": "each element's outermost atom lies at a depth of 0.0 Å for As and 0.7 Å for Al", "hse06_gap_eV": 1.98, "r2scan_rvv10_gap_without_spin_orbit_coupling_eV": 1.76, "spin_orbit_coupling_included": true, "bare_ionisation_energy_eV": 5.74, "bare_electron_affinity_eV": 3.76}, "film": {"formula": "Bi", "space_group": "R-3m", "lattice_lengths_A": [4.524, 4.524, 12.052], "face": "(0001)", "cells_in_the_ending": 1, "outer_planes_before_relaxing": "Bi, Bi at 1.6 Å", "note": "The lattice lengths are the unstrained crystal's, and the bare levels the strained film's.", "bare_work_function_eV": 4.22}, "fit": "5 cells of Bi(0001) on 4 of AlAs(110), with [10-10] along [1-10], in 90.8 Å² and 102 atoms; the film is strained by +2.3% and +0.2% in the plane and −1.5% along its normal", "values": {"electron_barrier_eV": 0.99, "hole_barrier_eV": 0.99, "work_of_separation_J_per_m2": 0.44, "shortest_distance_across_A": 2.93, "interface_dipole_eV": -0.53}, "standard_errors": {}, "definitions": {"electron_barrier_eV": "The substrate's conduction edge less the Fermi level.", "hole_barrier_eV": "The Fermi level less the substrate's valence edge.", "work_of_separation_J_per_m2": "The energy to part the interface into two relaxed slabs, with the film still strained.", "shortest_distance_across_A": "The shortest distance between an atom of the substrate and one of the film.", "interface_dipole_eV": "How far joining raises the film's levels against the substrate's, from where a common vacuum level puts them."}, "search": ["the learned potential PET-MAD, with D3's dispersion, relaxed 32 placings, and has a work of separation of 0.43 J/m² for this one", "AlAs ends, before relaxing and in one cell of its face, in AlAs, AlAs at 2.0 Å", "Bi ends, before relaxing and in one cell of its face, in Bi, Bi at 1.6 Å"], "other_endings": [], "bonding": "shortest distance across 2.93 Å (Bi–Al, the film's atom first); contacts within 1.17 times their covalent radii and 0.7 Å of both atoms' shortest: Bi–Al 3.3 per nm² at 2.93–3.14 Å", "structure": {"cell_A": [[-8.015, 0.0, 0.0], [-4.007, -11.334, 0.0], [0.0, 0.0, 43.2]], "symbols": "Al As Al As Al As Al As Al As Al As Al As Al As Al As Al As Al As Al As Al As Al As Al As Al As Al As Al As Al As Al As Al As Al As Al As Al As Al As Al As Al As Al As Al As Al As Al As Al As Al As Al As Al As Al As Bi Bi Bi Bi Bi Bi Bi Bi Bi Bi Bi Bi Bi Bi Bi Bi Bi Bi Bi Bi Bi Bi Bi Bi Bi Bi Bi Bi Bi Bi", "substrate_atoms": 72, "positions_from_the_learned_potential_A": [[-8.02, -6.1, 8.02], [-6.01, -1.59, 7.34], [-6.01, -2.82, 9.47], [-8.02, -4.24, 9.58], [-8.01, -5.68, 11.58], [-6.01, -1.44, 11.54], [-6.01, -2.83, 13.56], [-8.01, -4.25, 13.56], [-8.01, -5.67, 15.57], [-6.01, -1.42, 15.57], [-6.01, -2.83, 17.57], [-8.01, -4.25, 17.57], [-8.02, -5.66, 19.58], [-6.01, -1.42, 19.58], [-6.01, -2.81, 21.61], [-8.02, -4.23, 21.6], [-8.03, -5.86, 23.42], [-5.96, -1.54, 23.7], [-4.01, -6.1, 8.02], [-2.01, -1.59, 7.34], [-2.0, -2.82, 9.47], [-4.01, -4.24, 9.58], [-4.01, -5.68, 11.58], [-2.0, -1.44, 11.54], [-2.0, -2.83, 13.56], [-4.01, -4.25, 13.56], [-4.01, -5.67, 15.57], [-2.0, -1.42, 15.57], [-2.0, -2.83, 17.57], [-4.01, -4.25, 17.57], [-4.01, -5.69, 19.53], [-2.0, -1.41, 19.57], [-2.01, -2.81, 21.58], [-4.01, -4.22, 21.5], [-4.0, -6.05, 23.04], [-2.09, -1.61, 23.69], [-4.01, -0.43, 8.02], [-6.01, -7.25, 7.34], [-6.01, -8.49, 9.47], [-8.02, -9.91, 9.58], [-4.01, -0.01, 11.58], [-6.01, -7.11, 11.54], [-6.01, -8.5, 13.56], [-8.01, -9.92, 13.56], [-8.01, -11.33, 15.57], [-6.01, -7.08, 15.57], [-6.01, -8.5, 17.57], [-8.01, -9.92, 17.57], [-4.01, -0.01, 19.56], [-6.01, -7.09, 19.57], [-6.0, -8.5, 21.59], [-8.01, -9.89, 21.55], [-4.0, -0.13, 23.4], [-6.01, -7.21, 23.66], [-8.02, -0.43, 8.02], [-10.02, -7.25, 7.34], [-10.02, -8.49, 9.47], [-4.01, -9.91, 9.58], [-8.01, -0.01, 11.58], [-10.02, -7.11, 11.54], [-10.02, -8.5, 13.56], [-4.01, -9.92, 13.56], [-4.01, -11.33, 15.57], [-10.02, -7.08, 15.57], [-10.02, -8.5, 17.57], [-4.01, -9.92, 17.57], [-12.02, -11.33, 19.57], [-10.02, -7.1, 19.59], [-10.03, -8.51, 21.62], [-4.01, -9.94, 21.62], [-8.05, -0.37, 23.34], [-10.03, -7.24, 23.72], [-5.41, -0.67, 35.86], [-6.76, -2.94, 34.28], [-4.13, -2.95, 31.76], [-5.48, -0.68, 30.2], [-2.84, -5.19, 27.77], [-4.21, -2.96, 26.09], [-1.4, -2.94, 35.86], [-2.75, -5.2, 34.28], [-8.14, -5.22, 31.76], [-1.48, -2.96, 30.2], [-6.88, -7.54, 27.72], [-8.17, -5.17, 26.26], [-9.41, -7.47, 35.86], [-10.77, -9.74, 34.28], [-8.14, -9.75, 31.76], [-9.48, -7.48, 30.19], [-2.93, -0.71, 27.76], [-8.2, -9.84, 26.09], [-5.41, -5.21, 35.86], [-6.76, -7.47, 34.28], [-4.13, -7.49, 31.76], [-5.49, -5.22, 30.18], [-10.73, -9.76, 27.84], [-4.16, -7.54, 26.27], [-5.41, -9.74, 35.86], [-2.75, -0.67, 34.28], [-8.14, -0.69, 31.76], [-5.48, -9.75, 30.2], [-6.77, -2.93, 27.77], [-8.22, -0.59, 26.35]], "relaxed_positions_A": [[-8.02, -6.1, 8.02], [-6.01, -1.59, 7.34], [-6.01, -2.82, 9.47], [-8.02, -4.24, 9.58], [-8.01, -5.68, 11.58], [-6.01, -1.44, 11.54], [-6.01, -2.83, 13.56], [-8.01, -4.25, 13.56], [-8.01, -5.67, 15.57], [-6.01, -1.42, 15.57], [-6.01, -2.83, 17.57], [-8.01, -4.25, 17.57], [-8.02, -5.66, 19.59], [-6.02, -1.42, 19.58], [-6.01, -2.81, 21.62], [-8.03, -4.22, 21.6], [-8.04, -5.85, 23.42], [-5.98, -1.55, 23.72], [-4.01, -6.1, 8.02], [-2.01, -1.59, 7.34], [-2.0, -2.82, 9.47], [-4.01, -4.24, 9.58], [-4.01, -5.68, 11.58], [-2.0, -1.44, 11.54], [-2.0, -2.83, 13.56], [-4.01, -4.25, 13.56], [-4.01, -5.67, 15.57], [-2.0, -1.42, 15.57], [-2.0, -2.83, 17.57], [-4.01, -4.25, 17.57], [-4.01, -5.69, 19.54], [-2.0, -1.41, 19.57], [-2.02, -2.8, 21.59], [-4.01, -4.23, 21.52], [-4.01, -6.04, 23.09], [-2.09, -1.61, 23.71], [-4.01, -0.43, 8.02], [-6.01, -7.25, 7.34], [-6.01, -8.49, 9.47], [-8.02, -9.91, 9.58], [-4.01, -0.01, 11.58], [-6.01, -7.11, 11.54], [-6.01, -8.5, 13.56], [-8.01, -9.92, 13.56], [-8.01, -11.33, 15.57], [-6.01, -7.08, 15.57], [-6.01, -8.5, 17.57], [-8.01, -9.92, 17.57], [-4.01, -0.01, 19.57], [-6.02, -7.09, 19.57], [-6.01, -8.49, 21.6], [-8.02, -9.9, 21.56], [-4.02, -0.15, 23.39], [-6.03, -7.21, 23.68], [-8.02, -0.43, 8.02], [-10.02, -7.25, 7.34], [-10.02, -8.49, 9.47], [-4.01, -9.91, 9.58], [-8.01, -0.01, 11.58], [-10.02, -7.11, 11.54], [-10.02, -8.5, 13.56], [-4.01, -9.92, 13.56], [-4.01, -11.33, 15.57], [-10.02, -7.08, 15.57], [-10.02, -8.5, 17.57], [-4.01, -9.92, 17.57], [-12.02, -11.33, 19.58], [-10.02, -7.1, 19.59], [-10.03, -8.5, 21.63], [-4.02, -9.94, 21.63], [-8.05, -0.35, 23.36], [-10.03, -7.24, 23.74], [-5.41, -0.68, 35.86], [-6.77, -2.94, 34.28], [-4.14, -2.96, 31.76], [-5.48, -0.69, 30.18], [-2.83, -5.21, 27.79], [-4.17, -2.99, 26.07], [-1.41, -2.95, 35.86], [-2.76, -5.21, 34.28], [-8.14, -5.23, 31.76], [-1.47, -2.97, 30.17], [-6.87, -7.54, 27.72], [-8.17, -5.15, 26.26], [-9.42, -7.48, 35.86], [-10.78, -9.74, 34.28], [-8.14, -9.76, 31.76], [-9.48, -7.48, 30.17], [-2.92, -0.7, 27.75], [-8.19, -9.81, 26.05], [-5.41, -5.21, 35.86], [-6.77, -7.48, 34.28], [-4.14, -7.49, 31.76], [-5.48, -5.23, 30.17], [-10.69, -9.75, 27.88], [-4.13, -7.56, 26.28], [-5.41, -9.75, 35.86], [-2.76, -0.68, 34.28], [-8.14, -0.69, 31.76], [-5.48, -9.76, 30.18], [-6.76, -2.92, 27.78], [-8.18, -0.57, 26.36]], "largest_force_eV_per_A": 0.025}, "notes_on_the_results": {"warnings": ["Bi has few states at its Fermi level, which its faces, strain or doping can therefore move, and it's calculated without spin–orbit coupling."]}, "run_times": ["structure search with the learned potential PET-MAD and D3 (102 atoms): 244 s on 16 vCPUs (AMD EPYC).", "r²SCAN+rVV10 potentials and edges of a bulk crystal in our DFT code (2 atoms): 4 s on 16 vCPUs (AMD EPYC).", "HSE06 band edges of a bulk crystal in our DFT code (2 atoms): 6 s on 16 vCPUs (AMD EPYC).", "r²SCAN+rVV10 relaxation of a slab in our DFT code, 3 runs (30 to 102 atoms): 46 to 143 s each on 16 vCPUs (AMD EPYC, Intel Xeon).", "r²SCAN+rVV10 single point of a slab in our DFT code (102 atoms): 526 s on 60 vCPUs (Intel Xeon).", "r²SCAN+rVV10 single point of a slab in our DFT code, 2 runs (30 to 72 atoms): 79 to 210 s each on 16 vCPUs (AMD EPYC)."]}